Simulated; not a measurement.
{"property": "wetting of a surface by a metal: the energies of its first pseudomorphic layers", "metal": "W", "substrate": "Mo(110)", "series": ["Whole layers on Mo(110), by the metal", "Whole layers of W, by the substrate"], "slab": "The slab was cut from the bulk crystal, and its lowest 2 atoms are held. Its cell has 8 atoms.", "method": "Plane-wave PAW DFT, with a dipole correction, a 17×15 k-mesh and 0.15 eV of Gaussian smearing, from which the energies are extrapolated to none. r²SCAN+rVV10 (cutoff 450 eV) chose the structures. PBEsol (420 eV), rev-vdW-DF2 (420 eV) and RPBE (420 eV) relaxed those again wherever they give a value, with no wider search. Each of these has its own lattice constant. In the DFT code each final energy had a search for lower electronic states with collinear spins, which doesn't try every magnetic order. There is no spin–orbit, zero-point or thermal term, and no vibrations were calculated. The free atom is in each method's lowest state, which needn't be the real atom's.", "search": "Each layer has one atom in the face's smallest cell. It was relaxed from each deep hollow of the best stack so far. Each method then relaxed the best again from a shifted start with no symmetry, while the other places may be saddles. The buried layer began as the first, with its atom and the substrate's top one swapped. The face's smallest cell allows nothing with a longer period, such as a slightly denser or looser layer, a dislocation, a ripple, or an alloy or antiferromagnetic order within a layer, any of which could lie lower. The clean face is unreconstructed too, which favours wetting where the real one reconstructs.", "definitions": "A layer's energy is the best stack's with it less the best without it, for each atom, over the unstrained bulk metal. If the first is negative, a whole layer is lower than large islands on this bare surface, so the metal wets it in equilibrium. If it's positive, this pseudomorphic layer alone doesn't wet.", "known_errors": "This method missed our own mark against measurements. In r²SCAN+rVV10 the first layer's sign gave the observed growth in 29 of 35 pairs, and wrongly said 'wets' in 1 and 'does not wet' in 5, while guessing that metals alone are wetted gets 29. Most of the latter misses are cobalt's. Real growth needn't be in equilibrium, and no nitride or carbide was among those pairs. On twelve of their own faces, metals' layers, which should be zero, were within 0.04 eV of it (about 1% of their cohesive energies). The smallest cell can hold a layer that isn't stable. Growing a stack layer by layer can miss a lower one. ", "layers'_energies_over_the_bulk_metal_eV": {"layer 1": {"r²SCAN+rVV10": 0.19, "PBEsol": 0.15, "rev-vdW-DF2": 0.14, "RPBE": 0.16}, "layer 2": {"r²SCAN+rVV10": 0.03, "PBEsol": 0.03, "rev-vdW-DF2": 0.03, "RPBE": 0.03}, "layer 3": {"r²SCAN+rVV10": 0.02, "PBEsol": 0.02, "rev-vdW-DF2": 0.02, "RPBE": 0.02}}, "agreement_on_the_sign": {"layer 1": "all 4 methods agree", "layer 2": "too close to tell, as a value is within 0.04 eV of zero", "layer 3": "too close to tell, as a value is within 0.04 eV of zero"}, "first_layer's_change_of_the_surface_energy_J_per_m2": {"r²SCAN+rVV10": 0.44, "PBEsol": 0.34, "rev-vdW-DF2": 0.32, "RPBE": 0.36}, "first_layer's_binding_against_free_atoms_eV": {"r²SCAN+rVV10": 8.16, "PBEsol": 9.0, "rev-vdW-DF2": 8.59, "RPBE": 7.49}, "first_layer_buried_under_the_substrate's_top_layer_over_lying_on_it_eV": {"r²SCAN+rVV10": -0.18, "PBEsol": -0.14, "rev-vdW-DF2": -0.13, "RPBE": -0.15}, "free_atom's_unpaired_electrons": {"r²SCAN+rVV10": 6.0, "PBEsol": 6.0, "rev-vdW-DF2": 6.0, "RPBE": 6.0}, "bulk_metal_cohesive_energy_eV": {"r²SCAN+rVV10": 8.35, "PBEsol": 9.14, "rev-vdW-DF2": 8.73, "RPBE": 7.65}, "in_r²SCAN+rVV10": {"surface_cell_ang": [[2.722, 0.0], [1.815, 2.566]], "bulk_metal": "bcc, with a = 3.162 Å", "principal_strains_of_the_layers_percent": {"against its own bcc (110)": [-0.6, -0.6]}, "clean_slab": {"work_function_eV": 4.72}, "with 1 layer": {"neighbours_beneath_from_the_first_layer_up": ["1 Mo at 2.66 Å, 1 Mo at 2.67 Å and 2 Mo at 3.09 Å, and straight above Mo at a depth of 4.39 Å"], "bader_charges_from_the_first_layer_up_e": [-0.1], "Hirshfeld_moments_from_the_first_layer_up_muB": [0.0], "top_layer's_d_band_centre_within_-10_to_8_eV_of_the_Fermi_level_eV": 0.02, "work_function_eV": 4.99, "atoms_ang": ["Mo 0.000 0.000 2.000", "Mo 0.907 1.283 4.223", "Mo 0.001 0.001 6.449", "Mo 0.910 1.284 8.675", "Mo 0.003 0.002 10.898", "Mo 0.911 1.285 13.122", "Mo 0.004 0.002 15.347", "Mo 0.911 1.285 17.584", "W 1.818 2.567 19.736"]}, "with 2 layers": {"neighbours_beneath_from_the_first_layer_up": ["2 Mo at 2.74 Å and 2 Mo at 3.16 Å, and straight above Mo at a depth of 4.47 Å", "2 W at 2.68 Å and 2 W at 3.11 Å, and straight above Mo at a depth of 4.42 Å"], "bader_charges_from_the_first_layer_up_e": [0.01, -0.06], "Hirshfeld_moments_from_the_first_layer_up_muB": [0.0, 0.0], "top_layer's_d_band_centre_within_-10_to_8_eV_of_the_Fermi_level_eV": 0.01, "work_function_eV": 4.97, "atoms_ang": ["Mo 0.000 0.000 2.000", "Mo 0.907 1.283 4.223", "Mo 0.000 -0.001 6.448", "Mo 0.907 1.282 8.675", "Mo 0.000 -0.002 10.899", "Mo 0.907 1.280 13.122", "Mo 0.000 -0.003 15.345", "Mo 0.907 1.279 17.573", "W 1.814 2.562 19.816", "W 2.721 3.845 21.988"]}, "with 3 layers": {"neighbours_beneath_from_the_first_layer_up": ["2 Mo at 2.73 Å and 2 Mo at 3.15 Å, and straight above Mo at a depth of 4.46 Å", "2 W at 2.75 Å and 2 W at 3.16 Å, and straight above Mo at a depth of 4.49 Å", "2 W at 2.68 Å and 2 W at 3.11 Å, and straight above W at a depth of 4.43 Å"], "bader_charges_from_the_first_layer_up_e": [-0.05, 0.06, -0.06], "Hirshfeld_moments_from_the_first_layer_up_muB": [0.0, 0.0, 0.0], "top_layer's_d_band_centre_within_-10_to_8_eV_of_the_Fermi_level_eV": 0.0, "work_function_eV": 5.0, "atoms_ang": ["Mo 0.000 0.000 2.000", "Mo 0.907 1.283 4.223", "Mo 0.000 -0.001 6.448", "Mo 0.907 1.281 8.674", "Mo -0.001 -0.004 10.899", "Mo 0.906 1.278 13.122", "Mo -0.001 -0.006 15.343", "Mo 0.906 1.276 17.571", "W 1.814 2.559 19.806", "W 2.722 3.842 22.058", "W 3.631 5.127 24.233"]}, "with the buried layer": {"top_atoms_ang": ["Mo 0.909 1.282 13.121", "Mo 0.001 -0.002 15.352", "W 0.907 1.281 17.595", "Mo 1.815 2.564 19.740"]}}, "run_times": ["r²SCAN+rVV10 relaxation of a bulk metal in the DFT code, 2 runs (1 atoms): 9 s each on 8 vCPUs (AMD EPYC).", "r²SCAN+rVV10 relaxation of a clean slab (8 atoms): 81 s on 16 vCPUs (AMD EPYC).", "r²SCAN+rVV10 relaxation of whole layers, with the search for lower states, in the DFT code, 8 runs (9 to 11 atoms): 171 to 251 s each on 8 vCPUs (AMD EPYC).", "r²SCAN+rVV10 relaxation of whole layers from a shifted start, with no symmetry, in the DFT code, 4 runs (9 to 11 atoms): 46 to 76 s each on 8 vCPUs (AMD EPYC).", "PBEsol relaxation of a bulk metal in the DFT code, 2 runs (1 atoms): 7 to 8 s each on 8 vCPUs (AMD EPYC).", "PBEsol relaxation of a clean slab (8 atoms): 17 s on 16 vCPUs (AMD EPYC).", "PBEsol relaxation of whole layers, with the search for lower states, in the DFT code, 4 runs (9 to 11 atoms): 83 to 130 s each on 8 vCPUs (AMD EPYC).", "PBEsol relaxation of whole layers from a shifted start, with no symmetry, in the DFT code, 4 runs (9 to 11 atoms): 34 to 58 s each on 8 vCPUs (AMD EPYC).", "rev-vdW-DF2 relaxation of a bulk metal in the DFT code, 2 runs (1 atoms): 7 to 12 s each on 8 vCPUs (AMD EPYC).", "rev-vdW-DF2 relaxation of a clean slab (8 atoms): 16 s on 16 vCPUs (AMD EPYC).", "rev-vdW-DF2 relaxation of whole layers, with the search for lower states, in the DFT code, 4 runs (9 to 11 atoms): 77 to 107 s each on 8 vCPUs (AMD EPYC).", "rev-vdW-DF2 relaxation of whole layers from a shifted start, with no symmetry, in the DFT code, 4 runs (9 to 11 atoms): 35 to 85 s each on 8 vCPUs (AMD EPYC, Intel Xeon).", "RPBE relaxation of a bulk metal in the DFT code, 2 runs (1 atoms): 7 s each on 8 vCPUs (AMD EPYC).", "RPBE relaxation of a clean slab (8 atoms): 15 s on 16 vCPUs (AMD EPYC).", "RPBE relaxation of whole layers, with the search for lower states, in the DFT code, 4 runs (9 to 11 atoms): 80 to 107 s each on 8 vCPUs (AMD EPYC).", "RPBE relaxation of whole layers from a shifted start, with no symmetry, in the DFT code, 4 runs (9 to 11 atoms): 34 to 60 s each on 8 vCPUs (AMD EPYC).", "r²SCAN+rVV10 single point of a clean slab, with the search for lower states, in the DFT code (8 atoms): 79 s on 16 vCPUs (AMD EPYC).", "r²SCAN+rVV10 states of a free atom in the DFT code (1 atoms): 31 s on 8 vCPUs (AMD EPYC).", "PBEsol single point of a clean slab, with the search for lower states, in the DFT code (8 atoms): 32 s on 16 vCPUs (AMD EPYC).", "PBEsol states of a free atom in the DFT code (1 atoms): 13 s on 8 vCPUs (AMD EPYC).", "rev-vdW-DF2 single point of a clean slab, with the search for lower states, in the DFT code (8 atoms): 39 s on 16 vCPUs (AMD EPYC).", "rev-vdW-DF2 states of a free atom in the DFT code (1 atoms): 30 s on 8 vCPUs (AMD EPYC).", "RPBE single point of a clean slab, with the search for lower states, in the DFT code (8 atoms): 37 s on 16 vCPUs (AMD EPYC).", "RPBE states of a free atom in the DFT code (1 atoms): 13 s on 8 vCPUs (AMD EPYC)."]}